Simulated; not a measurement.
{"material": "P6₃/mmc MoSe₂(0001) on P-3m1 Ag₂BaS₂(0001)", "family": "junctions of semiconductors and insulators", "design": {"substrate": "Ag2BaS2", "film": "MoSe2", "fit": 1}, "method": "One abrupt interface between two stoichiometric slabs in vacuum, at 0 K, with the film strained to the substrate. Indices are on the axes of each space group's standard setting. Each crystal was relaxed beforehand in r²SCAN+rVV10 in VASP. The learned potential PET-MAD ranked its faces and endings, and with D3 chose the arrangement, and but for magnetic metals and some other magnets set the film's thinning and inner displacements and each slab's far face, which DFT holds as they are. r²SCAN+rVV10 in our DFT code (PAW, 480 eV, dipole correction) relaxed up to 6 Å on each side of the interface, and the same atoms of each slab alone, for up to three pairs of endings. The values are those of the pair with the highest work of separation less the cost of its two cuts, which is the potential's less what the bare slabs gain in DFT. Band edges are those of the unstrained bulk crystals in HSE06, plus any spin–orbit shift from r²SCAN in VASP, lined up by the atoms' potentials in each slab's middle, and followed to the interface along any field there.", "check_against_measurements": {"summary": "The valence offsets were compared with published measurements on 103 pairs, whatever face was measured, and the conduction offsets on 40, many of them derived from measured gaps. They were 0.91 and 0.93 eV off (root mean square). Half of the valence offsets were within 0.38 eV, but 19 missed by over 1 eV, and the worst by 3.9 eV. Sorted afterwards, those with a face that is said to be made neutral by a partly filled plane, or with a warning of a field, did no better than predicting no change, and those with a gap of over 6 eV were about 1.2 eV off. The work and the dipole are unchecked. About a fifth of the library was added after this comparison: most of its magnets, ordered alloys and semimetals, every crystal of over 24 atoms, and those with Pr, Nd or a noble gas.", "properties": {"valence offset": {"bar": "missed, with a mean error in a change of 0.92 eV, against a bar of 0.35 and 1.76 for predicting no change", "least_change_taken_as_resolved": "0.95 eV"}, "conduction offset": {"bar": "missed, with a mean error in a change of 0.70 eV, against a bar of 0.35 and 1.42 for predicting no change", "least_change_taken_as_resolved": "0.95 eV"}}}, "warnings": ["Nothing tests how far the two crystals would react in time, or whether this interface could be grown. Other faces, endings or oxygen contents can give very different values."], "substrate": {"formula": "Ag2BaS2", "space_group": "P-3m1", "lattice_lengths_A": [4.353, 4.353, 7.203], "face": "(0001)", "cells_in_the_ending": 1, "outer_planes_before_relaxing": "Ag, S at 0.9 Å, Ba at 2.7 Å", "on_the_relaxed_bare_face": "each element's outermost atom lies at a depth of 0.0 Å for Ag, 0.5 Å for S and 2.4 Å for Ba", "hse06_gap_eV": 1.99, "r2scan_rvv10_gap_without_spin_orbit_coupling_eV": 1.36, "spin_orbit_coupling_included": true, "bare_ionisation_energy_eV": 5.6, "bare_electron_affinity_eV": 3.61}, "film": {"formula": "MoSe2", "space_group": "P6_3/mmc", "lattice_lengths_A": [3.31, 3.31, 13.126], "face": "(0001)", "cells_in_the_ending": 1, "outer_planes_before_relaxing": "Se, Mo at 1.7 Å", "on_the_relaxed_bare_face": "each element's outermost atom lies at a depth of 0.0 Å for Se and 1.7 Å for Mo", "note": "The lattice lengths are the unstrained crystal's, and the bare levels the strained film's.", "hse06_gap_eV": 1.4, "r2scan_rvv10_gap_without_spin_orbit_coupling_eV": 1.0, "spin_orbit_coupling_included": true, "bare_ionisation_energy_eV": 5.37, "bare_electron_affinity_eV": 3.97}, "fit": "7 cells of MoSe₂(0001) on 4 of Ag₂BaS₂(0001), with [1-540] along [11-20], in 65.6 Å² and 164 atoms; the film is strained by −0.6% and −0.6% in the plane and +0.6% along its normal", "values": {"valence_offset_eV": -0.09, "conduction_offset_eV": -0.68, "work_of_separation_J_per_m2": 0.5, "shortest_distance_across_A": 2.86, "interface_dipole_eV": -0.32, "alignment": "between types I and II, as the two valence edges are nearly level"}, "standard_errors": {}, "definitions": {"valence_offset_eV": "The film's valence edge less the substrate's.", "conduction_offset_eV": "The film's conduction edge less the substrate's.", "work_of_separation_J_per_m2": "The energy to part the interface into two relaxed slabs, with the film still strained.", "shortest_distance_across_A": "The shortest distance between an atom of the substrate and one of the film.", "interface_dipole_eV": "How far joining raises the film's levels against the substrate's, from where a common vacuum level puts them."}, "search": ["the learned potential PET-MAD, with D3's dispersion, relaxed 32 placings, and has a work of separation of 0.58 J/m² for this one", "Ag₂BaS₂ ends, before relaxing and in one cell of its face, in Ag, S at 0.9 Å, Ba at 2.7 Å", "MoSe₂ ends, before relaxing and in one cell of its face, in Se, Mo at 1.7 Å"], "other_endings": [], "bonding": "shortest distance across 2.86 Å (Se–Ag, the film's atom first); contacts within 1.17 times their covalent radii and 0.7 Å of both atoms' shortest: Se–Ag 4.6 per nm² at 2.86–2.93 Å", "structure": {"cell_A": [[8.705, 0.0, 0.0], [-4.353, 7.539, 0.0], [0.0, 0.0, 67.2]], "symbols": "Ag S Ba S Ag Ag S Ba S Ag Ag S Ba S Ag Ag S Ba S Ag Ag S Ba S Ag Ag S Ba S Ag Ag S Ba S Ag Ag S Ba S Ag Ag S Ba S Ag Ag S Ba S Ag Ag S Ba S Ag Ag S Ba S Ag Ag S Ba S Ag Ag S Ba S Ag Ag S Ba S Ag Ag S Ba S Ag Se Mo Se Se Mo Se Se Mo Se Se Mo Se Se Mo Se Se Mo Se Se Mo Se Se Mo Se Se Mo Se Se Mo Se Se Mo Se Se Mo Se Se Mo Se Se Mo Se Se Mo Se Se Mo Se Se Mo Se Se Mo Se Se Mo Se Se Mo Se Se Mo Se Se Mo Se Se Mo Se Se Mo Se Se Mo Se Se Mo Se Se Mo Se Se Mo Se", "substrate_atoms": 80, "positions_from_the_learned_potential_A": [[2.18, 1.26, 7.37], [0.0, 2.51, 7.84], [0.0, 0.0, 9.77], [2.18, 1.26, 11.61], [0.0, 2.51, 12.5], [2.18, 1.26, 14.28], [0.0, 2.51, 15.15], [0.0, 0.0, 16.99], [2.18, 1.26, 18.83], [0.0, 2.51, 19.7], [2.18, 1.26, 21.48], [0.0, 2.51, 22.35], [0.0, 0.0, 24.19], [2.18, 1.26, 26.04], [0.0, 2.51, 26.9], [2.18, 1.26, 28.68], [0.01, 2.51, 29.54], [4.35, 7.53, 31.43], [2.18, 1.26, 33.26], [0.0, 2.5, 33.97], [0.0, 5.02, 7.37], [-2.17, 6.28, 7.84], [-2.17, 3.77, 9.77], [0.0, 5.02, 11.61], [-2.18, 6.28, 12.5], [0.0, 5.03, 14.28], [-2.18, 6.28, 15.15], [6.53, 3.77, 16.99], [0.0, 5.03, 18.83], [-2.18, 6.28, 19.7], [0.0, 5.03, 21.48], [-2.18, 6.28, 22.35], [6.53, 3.77, 24.19], [0.0, 5.03, 26.04], [-2.18, 6.28, 26.9], [0.0, 5.03, 28.68], [-2.18, 6.28, 29.54], [-2.17, 3.76, 31.43], [0.0, 5.02, 33.26], [-2.18, 6.28, 33.97], [6.53, 1.26, 7.37], [4.35, 2.51, 7.84], [4.35, 0.0, 9.77], [6.53, 1.26, 11.61], [4.35, 2.51, 12.5], [6.53, 1.26, 14.28], [4.35, 2.51, 15.15], [4.35, 0.0, 16.99], [6.53, 1.26, 18.83], [4.35, 2.51, 19.7], [6.53, 1.26, 21.48], [4.35, 2.51, 22.35], [4.35, 0.0, 24.19], [6.53, 1.26, 26.04], [4.35, 2.51, 26.9], [6.53, 1.26, 28.68], [4.35, 2.51, 29.54], [0.0, 7.53, 31.43], [6.52, 1.25, 33.27], [4.35, 2.51, 33.96], [4.35, 5.02, 7.37], [2.18, 6.28, 7.84], [2.18, 3.77, 9.77], [4.36, 5.02, 11.61], [2.18, 6.28, 12.5], [4.35, 5.03, 14.28], [2.18, 6.28, 15.15], [2.18, 3.77, 16.99], [4.35, 5.03, 18.83], [2.18, 6.28, 19.7], [4.35, 5.03, 21.48], [2.18, 6.28, 22.35], [2.18, 3.77, 24.19], [4.35, 5.03, 26.04], [2.18, 6.28, 26.9], [4.35, 5.03, 28.68], [2.18, 6.28, 29.54], [2.18, 3.77, 31.43], [4.36, 5.02, 33.26], [2.19, 6.28, 33.97], [4.39, 2.37, 59.83], [5.01, 0.58, 58.17], [4.38, 2.37, 56.51], [5.0, 0.58, 53.22], [4.38, 2.37, 51.56], [5.0, 0.58, 49.89], [4.37, 2.37, 46.63], [4.99, 0.57, 44.96], [4.37, 2.37, 43.3], [4.99, 0.59, 40.02], [4.37, 2.39, 38.37], [4.97, 0.59, 36.7], [1.9, 4.53, 59.83], [2.52, 2.73, 58.17], [1.9, 4.52, 56.51], [2.52, 2.73, 53.22], [1.89, 4.53, 51.56], [2.52, 2.73, 49.89], [1.88, 4.52, 46.63], [2.51, 2.73, 44.96], [1.88, 4.52, 43.3], [2.5, 2.74, 40.02], [1.88, 4.54, 38.37], [2.51, 2.76, 36.7], [1.28, 1.29, 59.83], [-2.46, 7.04, 58.17], [1.28, 1.29, 56.51], [-2.46, 7.04, 53.22], [1.27, 1.29, 51.56], [-2.46, 7.04, 49.89], [1.26, 1.29, 46.63], [-2.47, 7.04, 44.96], [1.26, 1.29, 43.3], [-2.48, 7.05, 40.02], [1.26, 1.31, 38.35], [-2.47, 7.04, 36.7], [-0.59, 6.68, 59.83], [0.03, 4.88, 58.17], [-0.59, 6.68, 56.51], [0.03, 4.88, 53.22], [-0.59, 6.68, 51.56], [0.03, 4.88, 49.89], [-0.6, 6.68, 46.63], [0.02, 4.88, 44.96], [-0.6, 6.68, 43.3], [0.01, 4.9, 40.03], [-0.61, 6.69, 38.37], [0.01, 4.9, 36.73], [-1.21, 3.45, 59.83], [-0.59, 1.65, 58.17], [-1.21, 3.45, 56.51], [-0.59, 1.65, 53.22], [-1.21, 3.45, 51.56], [-0.59, 1.65, 49.89], [-1.22, 3.45, 46.63], [-0.6, 1.65, 44.96], [-1.22, 3.45, 43.3], [-0.6, 1.66, 40.02], [-1.23, 3.46, 38.37], [-0.6, 1.68, 36.7], [6.87, 0.22, 59.83], [3.14, 5.96, 58.17], [6.87, 0.22, 56.51], [3.14, 5.96, 53.22], [6.87, 0.22, 51.56], [3.14, 5.96, 49.89], [6.86, 0.22, 46.63], [3.13, 5.96, 44.96], [6.86, 0.22, 43.3], [3.13, 5.98, 40.02], [6.85, 0.24, 38.35], [3.1, 5.98, 36.7], [5.01, 5.6, 59.83], [5.63, 3.81, 58.17], [5.01, 5.6, 56.51], [5.63, 3.81, 53.22], [5.0, 5.6, 51.56], [5.63, 3.81, 49.89], [4.99, 5.6, 46.63], [5.62, 3.8, 44.96], [4.99, 5.6, 43.3], [5.61, 3.82, 40.02], [4.98, 5.61, 38.35], [5.62, 3.81, 36.7]], "relaxed_positions_A": [[2.18, 1.26, 7.37], [0.0, 2.51, 7.84], [0.0, 0.0, 9.77], [2.18, 1.26, 11.61], [0.0, 2.51, 12.5], [2.18, 1.26, 14.28], [0.0, 2.51, 15.15], [0.0, 0.0, 16.99], [2.18, 1.26, 18.83], [0.0, 2.51, 19.7], [2.18, 1.26, 21.48], [0.0, 2.51, 22.35], [0.0, 0.0, 24.19], [2.18, 1.26, 26.04], [0.0, 2.51, 26.9], [2.18, 1.26, 28.68], [0.0, 2.51, 29.55], [4.35, 7.53, 31.41], [2.18, 1.26, 33.3], [0.02, 2.52, 33.94], [0.0, 5.02, 7.37], [-2.17, 6.28, 7.84], [-2.17, 3.77, 9.77], [0.0, 5.02, 11.61], [-2.18, 6.28, 12.5], [0.0, 5.03, 14.28], [-2.18, 6.28, 15.15], [6.53, 3.77, 16.99], [0.0, 5.03, 18.83], [-2.18, 6.28, 19.7], [0.0, 5.03, 21.48], [-2.18, 6.28, 22.35], [6.53, 3.77, 24.19], [0.0, 5.03, 26.04], [-2.18, 6.28, 26.9], [0.0, 5.03, 28.68], [-2.18, 6.28, 29.56], [-2.17, 3.76, 31.4], [0.0, 5.02, 33.28], [-2.17, 6.26, 33.95], [6.53, 1.26, 7.37], [4.35, 2.51, 7.84], [4.35, 0.0, 9.77], [6.53, 1.26, 11.61], [4.35, 2.51, 12.5], [6.53, 1.26, 14.28], [4.35, 2.51, 15.15], [4.35, 0.0, 16.99], [6.53, 1.26, 18.83], [4.35, 2.51, 19.7], [6.53, 1.26, 21.48], [4.35, 2.51, 22.35], [4.35, 0.0, 24.19], [6.53, 1.26, 26.04], [4.35, 2.51, 26.9], [6.53, 1.26, 28.68], [4.36, 2.51, 29.55], [-0.0, 7.54, 31.4], [6.52, 1.25, 33.31], [4.36, 2.51, 33.89], [4.35, 5.02, 7.37], [2.18, 6.28, 7.84], [2.18, 3.77, 9.77], [4.36, 5.02, 11.61], [2.18, 6.28, 12.5], [4.35, 5.03, 14.28], [2.18, 6.28, 15.15], [2.18, 3.77, 16.99], [4.35, 5.03, 18.83], [2.18, 6.28, 19.7], [4.35, 5.03, 21.48], [2.18, 6.28, 22.35], [2.18, 3.77, 24.19], [4.35, 5.03, 26.04], [2.18, 6.28, 26.9], [4.35, 5.03, 28.68], [2.18, 6.28, 29.55], [2.18, 3.77, 31.4], [4.36, 5.02, 33.3], [2.17, 6.28, 33.95], [4.38, 2.39, 59.8], [5.0, 0.6, 58.14], [4.38, 2.39, 56.48], [5.0, 0.6, 53.19], [4.38, 2.39, 51.53], [5.0, 0.6, 49.86], [4.37, 2.39, 46.6], [4.99, 0.6, 44.93], [4.37, 2.39, 43.27], [4.99, 0.59, 40.01], [4.37, 2.38, 38.34], [4.98, 0.58, 36.68], [1.89, 4.55, 59.8], [2.51, 2.75, 58.14], [1.89, 4.55, 56.48], [2.51, 2.75, 53.19], [1.89, 4.55, 51.53], [2.51, 2.75, 49.86], [1.88, 4.55, 46.6], [2.5, 2.75, 44.93], [1.88, 4.55, 43.27], [2.51, 2.74, 40.01], [1.88, 4.54, 38.36], [2.51, 2.76, 36.68], [1.27, 1.32, 59.8], [-2.46, 7.06, 58.14], [1.27, 1.32, 56.48], [-2.46, 7.06, 53.19], [1.27, 1.32, 51.53], [-2.46, 7.06, 49.86], [1.26, 1.31, 46.6], [-2.47, 7.06, 44.93], [1.26, 1.31, 43.27], [-2.48, 7.05, 40.0], [1.27, 1.31, 38.34], [-2.47, 7.04, 36.68], [-0.59, 6.7, 59.8], [0.03, 4.91, 58.14], [-0.59, 6.7, 56.48], [0.03, 4.91, 53.19], [-0.6, 6.7, 51.53], [0.02, 4.91, 49.86], [-0.61, 6.7, 46.6], [0.01, 4.9, 44.93], [-0.61, 6.7, 43.27], [0.02, 4.9, 40.02], [-0.6, 6.69, 38.35], [0.02, 4.9, 36.71], [-1.21, 3.47, 59.8], [-0.59, 1.67, 58.14], [-1.22, 3.47, 56.48], [-0.6, 1.68, 53.19], [-1.22, 3.47, 51.53], [-0.6, 1.68, 49.86], [-1.23, 3.47, 46.6], [-0.61, 1.67, 44.93], [-1.23, 3.47, 43.27], [-0.6, 1.66, 40.0], [-1.23, 3.46, 38.36], [-0.59, 1.68, 36.68], [6.87, 0.24, 59.8], [3.14, 5.98, 58.14], [6.87, 0.24, 56.48], [3.13, 5.98, 53.19], [6.86, 0.24, 51.53], [3.13, 5.98, 49.86], [6.86, 0.24, 46.6], [3.12, 5.98, 44.93], [6.85, 0.24, 43.27], [3.13, 5.98, 40.0], [6.85, 0.24, 38.34], [3.11, 5.98, 36.68], [5.0, 5.62, 59.8], [5.62, 3.83, 58.14], [5.0, 5.62, 56.48], [5.62, 3.83, 53.19], [5.0, 5.62, 51.53], [5.62, 3.83, 49.86], [4.99, 5.62, 46.6], [5.61, 3.83, 44.93], [4.99, 5.62, 43.27], [5.61, 3.82, 40.01], [4.99, 5.61, 38.34], [5.62, 3.81, 36.68]], "largest_force_eV_per_A": 0.019}, "run_times": ["structure search with the learned potential PET-MAD and D3 (164 atoms): 143 s on 16 vCPUs (AMD EPYC).", "r²SCAN+rVV10 potentials and edges of a bulk crystal in our DFT code, 2 runs (5 to 6 atoms): 5 to 6 s each on 16 vCPUs (AMD EPYC).", "HSE06 band edges of a bulk crystal in our DFT code, 2 runs (5 to 6 atoms): 7 to 9 s each on 16 vCPUs (AMD EPYC).", "r²SCAN+rVV10 relaxation of a slab in our DFT code, 3 runs (80 to 164 atoms): 24 to 547 s each on 16 vCPUs (AMD EPYC, Intel Xeon).", "r²SCAN+rVV10 single point of a slab in our DFT code (164 atoms): 263 s on 60 vCPUs (AMD EPYC).", "r²SCAN+rVV10 single point of a slab in our DFT code, 2 runs (80 to 84 atoms): 48 to 95 s each on 16 vCPUs (AMD EPYC)."]}